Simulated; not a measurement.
{"material": "Pmc2₁ AlGaN₂(100) [wurtzite (11-20)] on Cmcm InPO₄(011)", "family": "junctions of semiconductors and insulators", "design": {"substrate": "InPO4", "film": "AlGaN2", "fit": 1}, "method": "One abrupt interface between two stoichiometric slabs in vacuum, at 0 K, with the film strained to the substrate. Indices are on the axes of each space group's standard setting. Each crystal was relaxed beforehand in r²SCAN+rVV10 in VASP. The learned potential PET-MAD ranked its faces and endings, and with D3 chose the arrangement, and but for magnetic metals and some other magnets set the film's thinning and inner displacements and each slab's far face, which DFT holds as they are. r²SCAN+rVV10 in our DFT code (PAW, 480 eV, dipole correction) relaxed up to 6 Å on each side of the interface, and the same atoms of each slab alone, for up to three pairs of endings. The values are those of the pair with the highest work of separation less the cost of its two cuts, which is the potential's less what the bare slabs gain in DFT. Band edges are those of the unstrained bulk crystals in HSE06, plus any spin–orbit shift from r²SCAN in VASP, lined up by the atoms' potentials in each slab's middle, and followed to the interface along any field there.", "check_against_measurements": {"summary": "The valence offsets were compared with published measurements on 103 pairs, whatever face was measured, and the conduction offsets on 40, many of them derived from measured gaps. They were 0.91 and 0.93 eV off (root mean square). Half of the valence offsets were within 0.38 eV, but 19 missed by over 1 eV, and the worst by 3.9 eV. Sorted afterwards, those with a face that is said to be made neutral by a partly filled plane, or with a warning of a field, did no better than predicting no change, and those with a gap of over 6 eV were about 1.2 eV off. The work and the dipole are unchecked. About a fifth of the library was added after this comparison: most of its magnets, ordered alloys and semimetals, every crystal of over 24 atoms, and those with Pr, Nd or a noble gas.", "properties": {"valence offset": {"bar": "missed, with a mean error in a change of 0.92 eV, against a bar of 0.35 and 1.76 for predicting no change", "least_change_taken_as_resolved": "0.95 eV"}, "conduction offset": {"bar": "missed, with a mean error in a change of 0.70 eV, against a bar of 0.35 and 1.42 for predicting no change", "least_change_taken_as_resolved": "0.95 eV"}}}, "warnings": ["Under this face, AlGaN₂'s ordered cell has planes with unlike shares of Ga and Al, where a random alloy's are alike. So its bare levels and the values belong to this ordering and ending, and needn't be the alloy's.", "AlGaN₂ is a small ordered cell, which stands for a crystal whose mixed atoms are usually disordered. Its gap and band edges may differ from a random one's by a few tenths of an eV.", "Nothing tests how far the two crystals would react in time, or whether this interface could be grown. Other faces, endings or oxygen contents can give very different values."], "substrate": {"formula": "InPO4", "space_group": "Cmcm", "lattice_lengths_A": [5.329, 7.944, 6.783], "face": "(011)", "cells_in_the_ending": 1, "outer_planes_before_relaxing": "O₄, P at 0.6 Å, In₂ at 1.1 Å, P at 1.7 Å", "on_the_relaxed_bare_face": "each element's outermost atom lies at a depth of 0.0 Å for O, 0.7 Å for P and 1.2 Å for In", "hse06_gap_eV": 4.53, "r2scan_rvv10_gap_without_spin_orbit_coupling_eV": 3.34, "spin_orbit_coupling_included": true, "bare_ionisation_energy_eV": 9.28, "bare_electron_affinity_eV": 4.75}, "film": {"formula": "AlGaN2", "space_group": "Pmc2_1", "lattice_lengths_A": [3.141, 5.435, 5.088], "face": "(100)", "cells_in_the_ending": 1, "outer_planes_before_relaxing": "Al₂N₂, Ga₂N₂ at 1.6 Å", "on_the_relaxed_bare_face": "each element's outermost atom lies at a depth of 0.0 Å for N, 0.2 Å for Al and 1.5 Å for Ga", "note": "The lattice lengths are the unstrained crystal's, and the bare levels the strained film's.", "hse06_gap_eV": 4.39, "r2scan_rvv10_gap_without_spin_orbit_coupling_eV": 3.55, "spin_orbit_coupling_included": true, "bare_ionisation_energy_eV": 6.72, "bare_electron_affinity_eV": 2.33}, "fit": "2 cells of AlGaN₂(100) on 1 of InPO₄(011), with [010] along [100], in 55.7 Å² and 180 atoms; the film is strained by +2.7% and −1.9% in the plane and +0.1% along its normal", "values": {"valence_offset_eV": 1.18, "conduction_offset_eV": 1.04, "work_of_separation_J_per_m2": 1.73, "shortest_distance_across_A": 1.8, "interface_dipole_eV": -1.38, "alignment": "staggered (type II), with the lower conduction edge in InPO₄ and the higher valence edge in AlGaN₂"}, "standard_errors": {}, "definitions": {"valence_offset_eV": "The film's valence edge less the substrate's.", "conduction_offset_eV": "The film's conduction edge less the substrate's.", "work_of_separation_J_per_m2": "The energy to part the interface into two relaxed slabs, with the film still strained.", "shortest_distance_across_A": "The shortest distance between an atom of the substrate and one of the film.", "interface_dipole_eV": "How far joining raises the film's levels against the substrate's, from where a common vacuum level puts them."}, "search": ["the learned potential PET-MAD, with D3's dispersion, relaxed 32 placings of 2 pairs of endings, and has a work of separation of 1.73 J/m² for this one", "InPO₄ ends, before relaxing and in one cell of its face, in O₄, P at 0.6 Å, In₂ at 1.1 Å, P at 1.7 Å", "AlGaN₂ ends, before relaxing and in one cell of its face, in Al₂N₂, Ga₂N₂ at 1.6 Å", "AlGaN₂'s indices are on its ordered cell's axes, and its (100) is the (11-20) face of its parent wurtzite"], "other_endings": ["in the same DFT with AlGaN₂ ending in Ga₂N₂, Al₂N₂ at 1.6 Å, which ranks 0.62 J/m² behind: valence offset +1.94 eV, conduction offset +1.80 eV, dipole −0.35 eV and work of separation 1.10 J/m², with a bare ionisation energy of 6.99 eV for AlGaN₂ and Ga–O nearest across (its joined cell's furthest atom, of O, moved 0.54 Å)"], "bonding": "shortest distance across 1.80 Å (Al–O, the film's atom first); contacts within 1.17 times their covalent radii and 0.7 Å of both atoms' shortest: Al–O 5.4 per nm² at 1.80–1.86 Å, N–In 3.6 per nm² at 2.17 Å", "structure": {"cell_A": [[5.329, 0.0, 0.0], [0.0, 10.446, 0.0], [0.0, 0.0, 50.4]], "symbols": "O O O O P In In P O O O O O O O O P In In P O O O O O O O O P In In P O O O O O O O O P In In P O O O O O O O O P In In P O O O O O O O O P In In P O O O O O O O O P In In P O O O O Ga Ga N N Al Al N N Ga Ga N N Al Al N N Ga Ga N N Al Al N N Ga Ga N N Al Al N N Ga Ga N N Al Al N N Ga Ga N N Al Al N N Ga Ga N N Al Al N N Ga Ga N N Al Al N N Ga Ga N N Al Al N N Ga Ga N N Al Al N N Ga Ga N N Al Al N N Ga Ga N N Al Al N N", "substrate_atoms": 84, "positions_from_the_learned_potential_A": [[1.26, 1.24, 7.18], [4.07, 1.23, 7.18], [0.01, 9.51, 7.25], [5.33, 4.18, 7.02], [0.0, 0.57, 7.73], [2.67, 2.31, 8.24], [0.0, 7.88, 8.41], [0.0, 4.44, 8.47], [5.33, 0.65, 9.26], [5.32, 5.96, 8.9], [4.04, 3.84, 9.19], [1.3, 3.84, 9.19], [3.93, 8.65, 9.8], [1.4, 8.66, 9.8], [2.66, 6.53, 9.86], [2.66, 1.14, 9.97], [2.67, 7.94, 10.38], [0.0, 9.95, 10.94], [2.67, 4.65, 10.76], [2.66, 1.43, 11.44], [2.66, 8.18, 11.87], [2.66, 2.89, 11.84], [1.4, 0.75, 12.06], [3.93, 0.75, 12.06], [1.28, 5.57, 12.31], [4.05, 5.57, 12.31], [5.33, 3.45, 12.45], [0.0, 8.59, 12.52], [0.0, 4.89, 12.92], [2.66, 6.86, 13.47], [0.0, 1.64, 13.47], [0.0, 8.83, 14.02], [0.0, 5.13, 14.41], [0.0, 10.27, 14.49], [4.06, 8.14, 14.61], [1.27, 8.14, 14.61], [3.94, 2.56, 14.91], [1.39, 2.56, 14.91], [2.66, 0.43, 15.03], [2.66, 5.57, 15.1], [2.66, 1.87, 15.5], [0.0, 3.84, 16.05], [2.66, 9.06, 16.05], [2.66, 5.81, 16.59], [2.66, 2.11, 16.99], [2.66, 7.25, 17.07], [1.39, 5.12, 17.18], [3.94, 5.12, 17.18], [1.27, 9.98, 17.49], [4.06, 9.98, 17.49], [0.0, 7.86, 17.61], [0.0, 2.55, 17.68], [0.0, 9.29, 18.08], [2.66, 0.82, 18.63], [0.0, 6.04, 18.63], [0.0, 2.79, 19.17], [0.02, 9.55, 19.57], [0.01, 4.23, 19.65], [4.05, 2.11, 19.78], [1.27, 2.08, 19.79], [3.9, 6.88, 20.1], [1.38, 6.89, 20.16], [2.64, 4.74, 20.31], [2.75, 9.96, 20.25], [2.64, 6.19, 20.73], [5.21, 8.26, 21.14], [2.64, 2.93, 21.31], [2.54, 10.14, 21.74], [2.71, 6.38, 22.24], [2.72, 1.11, 22.29], [1.17, 9.61, 22.15], [3.7, 9.31, 22.44], [1.37, 3.61, 23.06], [4.19, 3.76, 22.71], [0.02, 1.51, 22.95], [0.08, 6.91, 22.69], [0.03, 2.96, 23.42], [3.2, 5.28, 23.91], [4.79, 10.28, 23.99], [0.3, 7.25, 24.14], [4.97, 2.98, 24.9], [0.83, 8.65, 24.47], [4.21, 7.23, 24.79], [1.08, 6.0, 24.68], [4.71, 0.54, 43.2], [0.83, 3.15, 43.2], [4.5, 2.35, 43.38], [1.04, 4.96, 43.37], [3.64, 3.01, 41.87], [1.91, 0.4, 41.87], [3.64, 4.92, 41.85], [1.91, 2.31, 41.85], [4.55, 0.41, 40.25], [1.0, 3.02, 40.25], [4.49, 2.39, 40.27], [1.05, 5.0, 40.27], [3.66, 3.02, 38.69], [1.89, 0.4, 38.69], [3.63, 4.93, 38.69], [1.91, 2.31, 38.7], [4.54, 0.41, 37.13], [1.01, 3.01, 37.13], [4.5, 2.4, 37.13], [1.04, 4.99, 37.13], [3.66, 3.02, 35.55], [1.89, 0.4, 35.55], [3.64, 4.94, 35.55], [1.92, 2.31, 35.55], [4.54, 0.41, 33.98], [1.01, 3.01, 33.98], [4.5, 2.4, 33.98], [1.04, 4.99, 33.98], [3.66, 3.02, 32.41], [1.89, 0.4, 32.41], [3.64, 4.94, 32.41], [1.92, 2.31, 32.41], [4.55, 0.41, 30.82], [1.02, 3.01, 30.82], [4.51, 2.39, 30.83], [1.03, 4.99, 30.85], [3.69, 3.01, 29.25], [1.93, 0.43, 29.29], [3.6, 4.93, 29.22], [1.94, 2.32, 29.26], [4.64, 0.43, 27.64], [1.08, 2.98, 27.59], [4.57, 2.38, 27.69], [0.94, 4.95, 27.72], [3.68, 3.04, 26.15], [2.18, 0.43, 26.34], [3.4, 4.88, 26.04], [2.08, 2.18, 26.15], [4.71, 5.76, 43.2], [0.83, 8.37, 43.2], [4.5, 7.57, 43.38], [1.04, 10.18, 43.37], [3.64, 8.23, 41.87], [1.91, 5.62, 41.87], [3.64, 10.14, 41.85], [1.91, 7.53, 41.85], [4.55, 5.63, 40.25], [1.0, 8.24, 40.25], [4.49, 7.62, 40.27], [1.05, 10.23, 40.27], [3.66, 8.24, 38.69], [1.89, 5.62, 38.69], [3.63, 10.15, 38.69], [1.91, 7.54, 38.7], [4.54, 5.63, 37.13], [1.01, 8.23, 37.13], [4.5, 7.62, 37.13], [1.04, 10.22, 37.13], [3.66, 8.24, 35.55], [1.89, 5.62, 35.55], [3.64, 10.16, 35.55], [1.92, 7.53, 35.55], [4.54, 5.63, 33.98], [1.01, 8.23, 33.98], [4.5, 7.62, 33.98], [1.04, 10.22, 33.98], [3.66, 8.24, 32.41], [1.89, 5.62, 32.41], [3.64, 10.16, 32.41], [1.92, 7.53, 32.41], [4.53, 5.63, 30.82], [1.0, 8.25, 30.88], [4.51, 7.61, 30.86], [1.06, 10.23, 30.83], [3.67, 8.21, 29.29], [1.85, 5.62, 29.28], [3.68, 10.15, 29.2], [1.93, 7.53, 29.39], [4.47, 5.63, 27.62], [1.04, 8.26, 27.83], [4.58, 7.6, 27.76], [1.11, 10.22, 27.7], [3.68, 8.18, 26.24], [1.81, 5.79, 26.35], [3.8, 10.06, 25.93], [2.07, 7.53, 26.54]], "relaxed_positions_A": [[1.26, 1.24, 7.18], [4.07, 1.23, 7.18], [0.01, 9.51, 7.25], [5.33, 4.18, 7.02], [0.0, 0.57, 7.73], [2.67, 2.31, 8.24], [0.0, 7.88, 8.41], [0.0, 4.44, 8.47], [5.33, 0.65, 9.26], [5.32, 5.96, 8.9], [4.04, 3.84, 9.19], [1.3, 3.84, 9.19], [3.93, 8.65, 9.8], [1.4, 8.66, 9.8], [2.66, 6.53, 9.86], [2.66, 1.14, 9.97], [2.67, 7.94, 10.38], [0.0, 9.95, 10.94], [2.67, 4.65, 10.76], [2.66, 1.43, 11.44], [2.66, 8.18, 11.87], [2.66, 2.89, 11.84], [1.4, 0.75, 12.06], [3.93, 0.75, 12.06], [1.28, 5.57, 12.31], [4.05, 5.57, 12.31], [5.33, 3.45, 12.45], [0.0, 8.59, 12.52], [0.0, 4.89, 12.92], [2.66, 6.86, 13.47], [0.0, 1.64, 13.47], [0.0, 8.83, 14.02], [0.0, 5.13, 14.41], [0.0, 10.27, 14.49], [4.06, 8.14, 14.61], [1.27, 8.14, 14.61], [3.94, 2.56, 14.91], [1.39, 2.56, 14.91], [2.66, 0.43, 15.03], [2.66, 5.57, 15.1], [2.66, 1.87, 15.5], [0.0, 3.84, 16.05], [2.66, 9.06, 16.05], [2.66, 5.81, 16.59], [2.66, 2.11, 16.99], [2.66, 7.25, 17.07], [1.39, 5.12, 17.18], [3.94, 5.12, 17.18], [1.27, 9.98, 17.49], [4.06, 9.98, 17.49], [0.0, 7.86, 17.61], [0.0, 2.55, 17.68], [0.0, 9.29, 18.08], [2.66, 0.82, 18.63], [0.0, 6.04, 18.63], [0.0, 2.79, 19.17], [0.02, 9.54, 19.57], [0.01, 4.23, 19.64], [4.05, 2.11, 19.77], [1.27, 2.08, 19.79], [3.89, 6.88, 20.08], [1.37, 6.88, 20.14], [2.64, 4.72, 20.29], [2.76, 9.95, 20.22], [2.64, 6.17, 20.72], [5.2, 8.25, 21.15], [2.63, 2.94, 21.33], [2.53, 10.13, 21.71], [2.7, 6.38, 22.23], [2.72, 1.09, 22.27], [1.16, 9.6, 22.11], [3.68, 9.29, 22.42], [1.35, 3.58, 23.04], [4.18, 3.75, 22.72], [0.0, 1.48, 22.95], [0.06, 6.89, 22.69], [0.01, 2.93, 23.42], [3.24, 5.32, 23.92], [4.75, 10.26, 23.99], [0.32, 7.25, 24.13], [4.99, 2.96, 24.91], [0.83, 8.67, 24.4], [4.24, 7.23, 24.8], [1.1, 5.99, 24.66], [4.73, 0.54, 43.23], [0.85, 3.15, 43.22], [4.52, 2.35, 43.4], [1.06, 4.96, 43.4], [3.65, 3.01, 41.89], [1.92, 0.4, 41.89], [3.65, 4.92, 41.87], [1.92, 2.31, 41.87], [4.56, 0.41, 40.27], [1.01, 3.02, 40.27], [4.51, 2.4, 40.29], [1.07, 5.01, 40.29], [3.67, 3.02, 38.72], [1.9, 0.4, 38.72], [3.65, 4.93, 38.72], [1.93, 2.32, 38.72], [4.55, 0.41, 37.15], [1.02, 3.01, 37.15], [4.52, 2.4, 37.15], [1.06, 5.0, 37.15], [3.68, 3.02, 35.58], [1.9, 0.4, 35.58], [3.66, 4.94, 35.57], [1.93, 2.31, 35.58], [4.55, 0.41, 34.0], [1.02, 3.01, 34.0], [4.52, 2.4, 34.0], [1.06, 5.0, 34.0], [3.68, 3.02, 32.43], [1.9, 0.4, 32.43], [3.66, 4.94, 32.43], [1.93, 2.31, 32.43], [4.57, 0.42, 30.84], [1.04, 3.02, 30.84], [4.53, 2.4, 30.85], [1.04, 4.99, 30.87], [3.7, 3.01, 29.26], [1.95, 0.43, 29.31], [3.61, 4.93, 29.24], [1.95, 2.33, 29.27], [4.66, 0.44, 27.66], [1.09, 2.98, 27.6], [4.58, 2.39, 27.7], [0.96, 4.96, 27.73], [3.7, 3.05, 26.16], [2.18, 0.42, 26.34], [3.41, 4.89, 26.05], [2.1, 2.18, 26.16], [4.73, 5.76, 43.23], [0.85, 8.37, 43.22], [4.52, 7.58, 43.4], [1.06, 10.19, 43.4], [3.65, 8.24, 41.89], [1.92, 5.62, 41.89], [3.65, 10.15, 41.87], [1.92, 7.54, 41.87], [4.56, 5.63, 40.27], [1.01, 8.25, 40.27], [4.51, 7.62, 40.29], [1.07, 10.23, 40.29], [3.67, 8.24, 38.72], [1.9, 5.63, 38.72], [3.65, 10.16, 38.72], [1.93, 7.54, 38.72], [4.55, 5.64, 37.15], [1.02, 8.24, 37.15], [4.52, 7.62, 37.15], [1.06, 10.22, 37.15], [3.68, 8.25, 35.58], [1.9, 5.62, 35.58], [3.66, 10.16, 35.57], [1.93, 7.54, 35.58], [4.55, 5.64, 34.0], [1.02, 8.24, 34.0], [4.52, 7.62, 34.0], [1.06, 10.22, 34.0], [3.68, 8.25, 32.43], [1.9, 5.62, 32.43], [3.66, 10.16, 32.43], [1.93, 7.54, 32.43], [4.54, 5.63, 30.84], [1.02, 8.25, 30.9], [4.53, 7.62, 30.88], [1.07, 10.23, 30.85], [3.68, 8.22, 29.31], [1.86, 5.62, 29.3], [3.69, 10.16, 29.22], [1.94, 7.53, 29.4], [4.48, 5.63, 27.64], [1.06, 8.26, 27.84], [4.59, 7.61, 27.78], [1.13, 10.22, 27.72], [3.67, 8.18, 26.26], [1.83, 5.81, 26.36], [3.81, 10.06, 25.94], [2.06, 7.56, 26.5]], "largest_force_eV_per_A": 0.071}, "run_times": ["structure search with the learned potential PET-MAD and D3 (180 atoms): 523 s on 16 vCPUs (Intel Xeon).", "r²SCAN+rVV10 potentials and edges of a bulk crystal in our DFT code, 2 runs (8 to 12 atoms): 5 to 8 s each on 16 vCPUs (AMD EPYC).", "HSE06 band edges of a bulk crystal in our DFT code, 2 runs (8 to 12 atoms): 7 to 18 s each on 16 vCPUs (AMD EPYC).", "r²SCAN+rVV10 relaxation of a slab in our DFT code, 5 runs (84 to 180 atoms): 50 to 559 s each on 16 vCPUs (AMD EPYC, Intel Xeon).", "r²SCAN+rVV10 single point of a slab in our DFT code, 5 runs (84 to 180 atoms): 37 to 104 s each on 16 vCPUs (AMD EPYC, Intel Xeon)."]}